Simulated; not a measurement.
{"subject": "Diffusion of the Al interstitial along the coincidence interface of RuAl(110) with Ta-terminated WC-type TaN(0001)", "series": ["Interstitials diffusing along the coincidence interface of RuAl(110) with Ta-terminated WC-type TaN(0001), in which the moving element changes", "Diffusion of the Al interstitial along interfaces of RuAl (CsCl type), in which the liner or cap changes"], "method": "Plane-wave PAW r²SCAN, at a cutoff of 510 eV, with no spin–orbit coupling, zero-point energy, tunnelling or entropy. The periodic cell has 284 sites and one defect, 10.3 Å from its images. Its size is fixed, as are the atoms at its second interface, 13.0 Å away through the RuAl and 11.0 Å on the other side. The perfect crystal's cell has 128 sites, and meshes that are about as dense. The perfect crystal's lowest form was also relaxed in r²SCAN in a cell of 432 sites. That changes its lowest energy by -0.10 eV in r²SCAN, and the segregation energies count from there. PBEsol and RPBE take r²SCAN's change. The perfect crystal's barriers are still the smaller cell's. A learned potential proposed the defect's forms and the hops between them, some of several atoms at once, from 4.5 Å into the RuAl, where heights are negative, to 1.0 Å beyond the interface. An optimiser of ours then relaxed on r²SCAN's forces the forms that might be lowest, and the forms and saddles of the lowest routes, aiming at 0.03 eV/Å, on 3 k-points and with a Gaussian smearing of 0.25 eV. Those runs had no spin. Hops in which atoms pass from site to site in a ring round the cell, or that take an antisite about half its width from the rest of the defect, were left out. Each relaxed hop was traced from end to end, in steps that move no atom by more than about 1 Å, so a short one may have no points but its ends and its top. No frequencies were calculated. Each energy is a single point on 18 k-points, with a search for lower electronic states, extrapolated from a smearing of 0.15 eV. There the program solves a few k-points and interpolates to the rest, and the search's trials take a coarser mesh. The other methods are such single points on r²SCAN's deciding structures, on 18 k-points, scaled to their own volume of RuAl: PBEsol (480 eV, lengths × 0.9975) and RPBE (480 eV, lengths × 1.0131). Lengths, charges and moments are r²SCAN's. A route is a chain of hops that carries the defect on without end, at least partly along the named direction, and its migration barrier is its highest point over that defect's lowest form. Forms with Al on the other element's site, beside an extra atom of that, were sought too, and a barrier counts from one if it's lowest. Hops to them weren't sought systematically, though any that turned up count, and that atom wasn't followed away. The clean interface has the crystal's composition, and a strongly bound defect may mean that a real one doesn't. Each migration barrier counts from the lowest state in its own cell, so where the interface binds the mover it can have a higher one than the crystal and still carry more.", "known_errors": "In random cases without a gap, a second search, twice as hard and on another potential, changed the easiest direction's value by 0.03 eV on average (2% of the mean value), and by over 0.1 eV in 4 of 32, and the other direction's by 0.02 eV on average (1% of the mean value), and by over 0.1 eV in 3 of 32. In tests, mostly of metals' grain boundaries, a new search in a cell of about twice the area changed the easiest direction's value by 0.15 eV on average (8% of the mean value), and by over 0.1 eV in 7 of 12, and the other direction's by 0.13 eV on average (6% of the mean value), and by over 0.1 eV in 3 of 11. One ordered boundary or interface at 0 K isn't a real one, which is more disordered and has many routes. ", "lab_check": "This sort missed its lab check, of activation energies along wires' interfaces. Differences between liners or caps were off by 0.39 eV, or 128% of their measured size. Real liners and caps are often amorphous, and ours are crystals.", "clean_interface": {"method": "r²SCAN", "surface_cells_of_wire_and_partner": [6, 10], "angle_between_their_shortest_lattice_vectors_deg": 24.7, "wire_strain_percent": 0, "partner_principal_strains_percent": [1.6, -0.5], "wire_thickness_A": 13.0, "partner_thickness_A": 11.1, "wire_atoms_in_a_full_layer": 24, "wire_atoms_added_at_the_interface": 0, "wires_outer_layers": [{"atoms": 24, "spacing_from_the_partners_first_layer_A": 2.37}], "pairs_across_the_interface": {"Al-N": {"shortest_A": 3.94}, "Al-Ta": {"shortest_A": 2.65, "within_3.49_A": {"pairs_per_nm2": 17.2, "mean_A": 2.93}}, "Ru-N": {"shortest_A": 3.7}, "Ru-Ta": {"shortest_A": 2.45, "within_3.79_A": {"pairs_per_nm2": 31.8, "mean_A": 3.04}}}, "work_of_separation_J_m2": 5.07, "work_of_parting_one_layer_within_the_wire_J_m2": 4.23, "found_by": "learned potentials' searches over translations and the number of the wire's formula units, with the lowest forms relaxed in r²SCAN. The orientation and termination were chosen, and the interface was kept sharp."}, "doubts": ["Some of these results are doubtful; see the notes after them."], "in_the_perfect_crystal": [{"defect": "the Al interstitial", "searched": {"PET-MAD": {"starts": 105, "forms": 3, "paths": 252}, "r²SCAN": {"forms": 2, "paths": 1, "further_tops_looked_at": 9}}, "forms": [{"form": "A", "antisites": ["Al on Ru"], "atoms_between_sites": ["Ru", "Ru"], "Al_atom_farthest_off_a_site": {"neighbours_A": {"Ru": [2.23, 2.41], "Al": [2.54, 2.54, 2.54, 2.54]}, "next_atom_beyond_those_A": 2.9, "Voronoi_volume_A3": 13.3, "from_the_nearest_Al_site_A": 2.28, "Bader_charge_e": 1.49}, "host_atoms_well_off_their_sites": 3, "over_the_lowest_form_eV": {"r²SCAN": 0.0}}, {"form": "B", "atoms_between_sites": ["Al", "Al"], "Al_atom_farthest_off_a_site": {"neighbours_A": {"Al": [2.16, 2.49, 2.49], "Ru": [2.22, 2.22, 2.67, 2.68, 2.68, 2.68]}, "next_atom_beyond_those_A": 3.15, "Voronoi_volume_A3": 11.6, "from_the_nearest_Al_site_A": 1.13}, "host_atoms_well_off_their_sites": 2, "over_the_lowest_form_eV": {"r²SCAN": 0.44}}], "main_hops": [{"hop": 1, "between_forms": ["A", "B"], "atoms_that_move_A": [["Al", 1.31], ["Ru", 1.29], ["Ru", 0.91], ["Al", 0.82]], "Al_at_the_top": {"neighbours_A": {"Ru": [2.24, 2.28, 2.66, 2.66], "Al": [2.24, 2.48, 2.48, 2.77]}, "next_atom_beyond_those_A": 3.03, "Voronoi_volume_A3": 12.2, "moment_muB": 0.01}, "top_over_its_two_ends_eV": {"r²SCAN": [0.54, 0.1]}, "top_over_the_lowest_form_eV": {"r²SCAN": 0.54}}], "lowest_route_in_any_direction": {"hops_in_a_repeat": 2, "repeat_A": 4.21, "highest_hop": 1, "migration_barrier_eV": {"r²SCAN": 0.54, "PBEsol": 0.33, "RPBE": 0.38}}}], "at_the_interface": [{"defect": "the Al interstitial", "searched": {"PET-MAD": {"starts": 372, "forms": 37, "paths": 741}, "r²SCAN": {"forms": 11, "paths": 5, "further_tops_looked_at": 9}}, "forms": [{"form": "A", "atoms_between_sites": ["Al", "Al"], "Al_atom_farthest_off_a_site": {"height_A": -1.17, "neighbours_A": {"Ru": [2.27, 2.33, 2.56], "Al": [2.28, 2.53, 2.78], "Ta": [2.75]}, "next_atom_beyond_those_A": 2.86, "Voronoi_volume_A3": 13.2, "from_the_nearest_Al_site_A": 1.23}, "host_atoms_well_off_their_sites": 2, "over_the_lowest_form_eV": {"r²SCAN": 0.0}}, {"form": "B", "antisites": ["Al on Ru"], "atoms_between_sites": ["Ru", "Ru"], "Al_atom_farthest_off_a_site": {"height_A": -1.1, "neighbours_A": {"Ru": [2.34, 2.45, 2.79], "Al": [2.54, 2.59, 2.61, 2.93], "Ta": [2.69, 2.89]}, "next_atom_beyond_those_A": 3.16, "Voronoi_volume_A3": 14.5, "from_the_nearest_Al_site_A": 2.38, "Bader_charge_e": 1.66}, "host_atoms_well_off_their_sites": 3, "over_the_lowest_form_eV": {"r²SCAN": 0.21}}, {"form": "C", "atoms_between_sites": ["Al", "Ru"], "Al_atom_farthest_off_a_site": {"height_A": -0.95, "neighbours_A": {"Al": [2.24, 2.42, 2.78], "Ru": [2.26, 2.56, 2.61], "Ta": [2.6, 2.76]}, "next_atom_beyond_those_A": 3.1, "Voronoi_volume_A3": 13.4, "from_the_nearest_Al_site_A": 1.56}, "host_atoms_well_off_their_sites": 2, "over_the_lowest_form_eV": {"r²SCAN": 0.25}}, {"form": "D", "antisites": ["Al on Ru"], "atoms_between_sites": ["Ru", "Ru"], "Al_atom_farthest_off_a_site": {"height_A": -1.16, "neighbours_A": {"Ru": [2.33, 2.43, 2.73], "Al": [2.52, 2.56, 2.58, 2.94], "Ta": [2.69]}, "next_atom_beyond_those_A": 3.01, "Voronoi_volume_A3": 14.4, "from_the_nearest_Al_site_A": 2.36, "Bader_charge_e": 1.67}, "host_atoms_well_off_their_sites": 3, "over_the_lowest_form_eV": {"r²SCAN": 0.25}}, {"form": "E", "atoms_between_sites": ["Al", "Al", "Ru"], "Al_atom_farthest_off_a_site": {"height_A": -0.9, "neighbours_A": {"Al": [2.23, 2.42, 2.87], "Ru": [2.27, 2.54, 2.66, 2.89], "Ta": [2.62, 2.66]}, "next_atom_beyond_those_A": 3.24, "Voronoi_volume_A3": 13.2, "from_the_nearest_Al_site_A": 1.52}, "host_atoms_well_off_their_sites": 2, "over_the_lowest_form_eV": {"r²SCAN": 0.3}}, {"form": "F", "atoms_between_sites": ["Al", "Ru"], "Al_atom_farthest_off_a_site": {"height_A": -1.07, "neighbours_A": {"Ru": [2.28, 2.45], "Al": [2.36, 2.44]}, "next_atom_beyond_those_A": 2.71, "Voronoi_volume_A3": 13.9, "from_the_nearest_Al_site_A": 1.77, "Bader_charge_e": 1.52}, "host_atoms_well_off_their_sites": 2, "over_the_lowest_form_eV": {"r²SCAN": 0.37}}, {"form": "G", "antisites": ["Al on Ru"], "atoms_between_sites": ["Ru", "Ru"], "Al_atom_farthest_off_a_site": {"height_A": -1.14, "neighbours_A": {"Ru": [2.42, 2.59, 2.93], "Al": [2.6, 2.61, 2.69, 2.86, 2.86, 2.94], "Ta": [2.8, 2.8]}, "next_atom_beyond_those_A": 3.14, "Voronoi_volume_A3": 14.8, "from_the_nearest_Al_site_A": 2.48}, "host_atoms_well_off_their_sites": 3, "over_the_lowest_form_eV": {"r²SCAN": 0.39}}, {"form": "H", "antisites": ["Al on Ru"], "atoms_between_sites": ["Ru"], "Al_atom_farthest_off_a_site": {"height_A": -1.29, "neighbours_A": {"Ru": [2.27, 2.58, 2.6, 2.9], "Al": [2.41, 2.5, 2.72, 2.73], "Ta": [2.92]}, "next_atom_beyond_those_A": 3.1, "Voronoi_volume_A3": 13.9, "from_the_nearest_Al_site_A": 2.18, "Bader_charge_e": 1.68}, "host_atoms_well_off_their_sites": 2, "over_the_lowest_form_eV": {"r²SCAN": 0.44}}, {"form": "I", "atoms_between_sites": ["Al"], "Al_atom_farthest_off_a_site": {"height_A": -0.62, "neighbours_A": {"Al": [2.24, 2.25], "Ru": [2.32, 2.34, 2.53], "Ta": [2.48, 2.57, 2.7]}, "next_atom_beyond_those_A": 3.53, "Voronoi_volume_A3": 11.9, "from_the_nearest_Al_site_A": 1.57}, "host_atoms_well_off_their_sites": 1, "over_the_lowest_form_eV": {"r²SCAN": 0.47}}, {"form": "J", "atoms_between_sites": ["Al", "Al"], "Al_atom_farthest_off_a_site": {"height_A": -0.85, "neighbours_A": {"Al": [2.21, 2.28], "Ru": [2.26, 2.43, 2.44], "Ta": [2.54, 2.69, 2.87]}, "next_atom_beyond_those_A": 3.29, "Voronoi_volume_A3": 12.2, "from_the_nearest_Al_site_A": 1.33}, "host_atoms_well_off_their_sites": 2, "over_the_lowest_form_eV": {"r²SCAN": 0.92}}], "main_hops": [{"hop": 1, "between_forms": ["J", "E"], "atoms_that_move_A": [["Al", 1.54], ["Al", 1.3], ["Ru", 1.02], ["Al", 0.84]], "Al_at_the_top": {"height_A": -0.79, "neighbours_A": {"Al": [2.22, 2.26], "Ru": [2.29, 2.4, 2.44], "Ta": [2.48, 2.66, 2.88]}, "next_atom_beyond_those_A": 3.46, "Voronoi_volume_A3": 12.1}, "top_over_its_two_ends_eV": {"r²SCAN": [0.13, 0.74]}, "top_over_the_lowest_form_eV": {"r²SCAN": 1.05}}, {"hop": 2, "between_forms": ["A", "I"], "atoms_that_move_A": [["Al", 2.66], ["Al", 1.49], ["Al", 1.04]], "Al_at_the_top": {"height_A": -1.11, "neighbours_A": {"Ru": [2.27, 2.35, 2.52], "Al": [2.28, 2.44], "Ta": [2.74]}, "next_atom_beyond_those_A": 2.89, "Voronoi_volume_A3": 13.4, "Bader_charge_e": 1.66}, "top_over_its_two_ends_eV": {"r²SCAN": [1.06, 0.59]}, "top_over_the_lowest_form_eV": {"r²SCAN": 1.06}}, {"hop": 3, "between_forms": ["J", "C"], "atoms_that_move_A": [["Al", 1.77], ["Al", 1.39], ["Al", 1.27], ["Ru", 1.09]], "Al_at_the_top": {"height_A": -0.77, "neighbours_A": {"Al": [2.23, 2.29], "Ru": [2.24, 2.4, 2.45], "Ta": [2.49, 2.66]}, "next_atom_beyond_those_A": 3.0, "Voronoi_volume_A3": 12.2}, "top_over_its_two_ends_eV": {"r²SCAN": [0.25, 0.92]}, "top_over_the_lowest_form_eV": {"r²SCAN": 1.17}}, {"hop": 4, "between_forms": ["C", "A"], "atoms_that_move_A": [["Al", 2.76], ["Ru", 1.52], ["Al", 0.91]], "Al_at_the_top": {"height_A": -2.23, "neighbours_A": {"Ru": [2.19, 2.38, 2.47, 2.53], "Al": [2.2, 2.42, 2.53]}, "next_atom_beyond_those_A": 2.75, "Voronoi_volume_A3": 11.7}, "top_over_its_two_ends_eV": {"r²SCAN": [1.0, 1.25]}, "top_over_the_lowest_form_eV": {"r²SCAN": 1.25}}], "lowest_route_along_[001]": {"hops_in_a_repeat": 5, "repeat_A": {"[001]": 14.91, "[1-10]": 4.22}, "highest_hop": 4, "migration_barrier_eV": {"r²SCAN": 1.25, "PBEsol": 1.27, "RPBE": 1.24}}, "lowest_route_along_[1-10]": {"hops_in_a_repeat": 5, "repeat_A": {"[001]": 14.91, "[1-10]": 4.22}, "highest_hop": 4, "migration_barrier_eV": {"r²SCAN": 1.25, "PBEsol": 1.27, "RPBE": 1.24}}}], "result": {"in the perfect crystal": {"migration_barrier_eV": {"r²SCAN": 0.54, "PBEsol": 0.33, "RPBE": 0.38}}, "along [001]": {"migration_barrier_eV": {"r²SCAN": 1.25, "PBEsol": 1.27, "RPBE": 1.24}}, "along [1-10]": {"migration_barrier_eV": {"r²SCAN": 1.25, "PBEsol": 1.27, "RPBE": 1.24}}, "segregation_energy_eV_negative_if_bound": {"r²SCAN": -1.08, "PBEsol": -1.6, "RPBE": -1.38}, "easiest_top_over_the_lowest_state_in_the_perfect_crystal_eV": {"r²SCAN": 0.17, "PBEsol": -0.33, "RPBE": -0.15}, "easiest_direction_less_the_perfect_crystal_eV": {"r²SCAN": 0.71, "PBEsol": 0.94, "RPBE": 0.86}, "agreement": "The methods agree on the sign. In r²SCAN, PBEsol and RPBE the migration barrier is higher along the interface. They span 0.23 eV, or 24% of the largest.", "with_the_segregation_energy_counted": {"about": "That difference plus the segregation energy is the change in the activation energy of the flux that this defect carries, while it's dilute and in equilibrium with the perfect crystal. A strongly bound one soon fills its sites, and then gains less. Another defect may carry more.", "easiest_direction_less_the_perfect_crystal_eV": {"r²SCAN": -0.37, "PBEsol": -0.66, "RPBE": -0.53}, "agreement": "The methods agree on the sign. In r²SCAN, PBEsol and RPBE that flux has a lower activation energy along the interface. They span 0.29 eV, or 44% of the largest."}, "log10_rates": {"about": "The common logarithm of (kT/h) exp(−E/kT), per second, with that migration barrier as E. The prefactor is assumed, and entropies and correlation are left out, so it may be off by a few powers of ten. It's for a defect that is already there.", "at_100_C": {"easiest direction": {"r²SCAN": -4.0, "PBEsol": -4.3, "RPBE": -3.9, "spread": 0.4}, "perfect crystal": {"r²SCAN": 5.6, "PBEsol": 8.4, "RPBE": 7.8, "spread": 2.8}}, "at_400_C": {"easiest direction": {"r²SCAN": 3.8, "PBEsol": 3.6, "RPBE": 3.9, "spread": 0.3}, "perfect crystal": {"r²SCAN": 9.1, "PBEsol": 10.7, "RPBE": 10.3, "spread": 1.6}}}}, "structures": {"of": "the Al interstitial, at the interface, relaxed in r²SCAN", "cell_A": [[5.9655, 8.4365, 0.0], [-11.931, 8.4365, 0.0], [0.6049, -0.4314, 24.0188]], "interface_at_z_A": 12.01, "symbols": "Ru Ru Ru Ru Ru Ru N N N N N N N N N N Ta Ta Ta Ta Ta Ta Ta Ta Ta Ta Ru Ru Ru Ru Ru Ru N N N N N N N N N N Ta Ta Ta Ta Ta Ta Ta Ta Ta Ta Al Al Al Al Al Al Al Al Al Al Al Al Ru Ru Ru Ru Ru Ru Ru Ru Ru Ru Ru Ru Ru Ru Ru Ru Ru Ru Ru Ru Ru Ru Ru Ru Ru Ru Ru Ru Ru Ru Ta Ta Ta Ta Ta Ta Ta Ta Ta Ta N N N N N N N N N N Ta Ta Ta Ta Ta Ta Ta Ta Ta Ta N N N N N N N N N N Ta Ta Ta Ta Ta Ta Ta Ta Ta Ta Ru Ru Ru Ru Ru Ru Ru Ru Ru Ru Ru Ru Ru Ru Ru Ru Ru Ru Ru Ru Ru Ru Ru Ru Ru Ru Ru Ru Ru Ru Ta Ta Ta Ta Ta Ta Ta Ta Ta Ta N N N N N N N N N N Ta Ta Ta Ta Ta Ta Ta Ta Ta Ta N N N N N N N N N N Ta Ta Ta Ta Ta Ta Ta Ta Ta Ta Al Al Al Al Al Al Al Al Al Al Al Al Al Al Al Al Al Al Al Al Al Al Al Al Al Al Al Al Al Al Al Al Al Al Al Al Al Al Al Al Al Al Al Al Al Al Al Al Al Al Al Al Al Al Al Al Al Al Al Al Al", "lowest_form_A": [[-9.37, 7.98, 0.03], [-2.6, 7.62, 24.01], [-6.54, 7.94, 0.08], [-3.02, 3.96, 0.14], [2.67, 3.87, 0.05], [-0.2, 3.88, 0.05], [2.99, 4.18, 20.41], [0.58, 5.85, 20.42], [-1.83, 7.57, 20.38], [-7.12, 5.09, 20.33], [-9.5, 6.76, 20.38], [0.29, 2.91, 20.41], [-2.12, 4.57, 20.39], [-4.45, 6.33, 20.36], [-6.8, 8.03, 20.37], [-9.22, 9.69, 20.4], [2.0, 2.8, 21.87], [-0.46, 4.38, 21.86], [-2.8, 6.12, 21.86], [-5.07, 7.92, 21.83], [-7.5, 9.58, 21.88], [-0.7, 1.5, 21.91], [-3.19, 3.16, 21.86], [-5.48, 4.96, 21.84], [-7.74, 6.66, 21.81], [-10.17, 8.26, 21.85], [-6.39, 12.2, 0.03], [0.38, 11.84, 24.01], [-3.55, 12.16, 0.08], [-0.04, 8.18, 0.14], [5.66, 8.09, 0.05], [2.78, 8.1, 0.05], [5.98, 8.4, 20.41], [3.56, 10.07, 20.42], [1.15, 11.79, 20.38], [-4.14, 9.3, 20.33], [-6.51, 10.98, 20.38], [3.27, 7.13, 20.41], [0.86, 8.79, 20.39], [-1.47, 10.55, 20.36], [-3.82, 12.25, 20.37], [-6.24, 13.91, 20.4], [4.99, 7.02, 21.87], [2.52, 8.59, 21.86], [0.18, 10.34, 21.86], [-2.09, 12.14, 21.83], [-4.52, 13.8, 21.88], [2.28, 5.71, 21.91], [-0.21, 7.38, 21.86], [-2.5, 9.18, 21.84], [-4.76, 10.88, 21.81], [-7.19, 12.48, 21.85], [-7.83, 10.12, 0.5], [-4.74, 5.96, 0.29], [-7.87, 5.76, 0.23], [-1.65, 6.1, 0.28], [1.2, 1.73, 0.28], [-1.74, 1.77, 0.51], [-4.85, 14.34, 0.5], [-1.76, 10.18, 0.29], [-4.89, 9.98, 0.23], [1.33, 10.32, 0.28], [4.18, 5.95, 0.28], [1.24, 5.99, 0.51], [-9.31, 10.16, 2.38], [-6.28, 5.93, 2.27], [-6.26, 10.12, 2.33], [-3.24, 5.97, 2.31], [-0.24, 1.74, 2.4], [-0.29, 5.99, 2.38], [2.69, 3.84, 4.46], [-6.26, 8.04, 4.4], [-9.26, 8.04, 4.43], [-3.28, 8.05, 4.41], [-0.29, 3.86, 4.49], [-3.27, 3.85, 4.46], [-0.29, 1.75, 6.59], [-6.26, 10.15, 6.54], [-9.21, 10.17, 6.56], [-6.28, 5.93, 6.53], [-0.26, 5.94, 6.57], [-3.3, 5.93, 6.54], [-0.32, 3.83, 8.89], [-9.19, 8.06, 8.63], [2.7, 3.86, 8.67], [-6.32, 8.03, 8.63], [-3.25, 3.9, 8.93], [-3.3, 8.02, 8.7], [0.1, 6.02, 11.12], [-9.03, 10.22, 11.06], [0.34, 1.57, 10.95], [-6.27, 10.24, 10.98], [-4.02, 6.12, 11.0], [-6.54, 5.81, 11.06], [1.96, 2.71, 13.25], [-0.42, 4.43, 13.19], [-2.74, 6.26, 13.21], [-5.16, 7.92, 13.16], [-7.52, 9.56, 13.21], [-0.75, 1.45, 13.2], [-3.09, 3.3, 13.2], [-5.41, 4.97, 13.26], [-7.81, 6.59, 13.22], [-10.21, 8.26, 13.16], [2.97, 4.17, 14.66], [0.56, 5.87, 14.68], [-4.74, 3.39, 14.71], [-7.13, 5.08, 14.68], [-6.55, 10.94, 14.65], [0.27, 2.88, 14.68], [-2.07, 4.63, 14.68], [-4.43, 6.34, 14.66], [-6.84, 8.01, 14.67], [-9.24, 9.67, 14.67], [1.98, 2.78, 16.1], [-0.4, 4.46, 16.1], [-2.76, 6.18, 16.09], [-5.14, 7.88, 16.07], [-7.55, 9.55, 16.09], [-0.7, 1.5, 16.09], [-3.07, 3.22, 16.1], [-5.44, 4.92, 16.1], [-7.84, 6.61, 16.08], [-10.24, 8.26, 16.07], [2.99, 4.19, 17.54], [0.6, 5.87, 17.54], [-1.78, 7.58, 17.53], [-7.14, 5.06, 17.51], [-6.55, 10.96, 17.52], [0.29, 2.91, 17.54], [-2.08, 4.61, 17.54], [-4.46, 6.33, 17.52], [-6.84, 8.02, 17.52], [-9.24, 9.68, 17.53], [1.99, 2.78, 18.98], [-0.41, 4.46, 18.98], [-2.78, 6.16, 18.97], [-5.14, 7.88, 18.95], [-7.53, 9.56, 18.97], [-0.7, 1.51, 19.0], [-3.09, 3.19, 18.98], [-5.45, 4.92, 18.96], [-7.83, 6.62, 18.95], [-10.23, 8.28, 18.97], [-6.33, 14.38, 2.39], [-3.3, 10.15, 2.28], [-3.28, 14.34, 2.33], [-0.26, 10.19, 2.31], [2.74, 5.96, 2.4], [2.69, 10.21, 2.38], [5.67, 8.06, 4.46], [-3.27, 12.25, 4.4], [-6.28, 12.26, 4.43], [-0.29, 12.27, 4.41], [2.7, 8.08, 4.48], [-0.29, 8.06, 4.45], [2.69, 5.96, 6.61], [-3.28, 14.37, 6.54], [-6.24, 14.4, 6.56], [-3.28, 10.14, 6.54], [2.68, 10.2, 6.6], [-0.31, 10.16, 6.58], [2.71, 8.07, 8.73], [-6.21, 12.27, 8.61], [5.69, 8.08, 8.69], [-3.34, 12.26, 8.6], [-0.32, 8.05, 8.74], [-0.3, 12.24, 8.67], [2.43, 10.07, 11.07], [-6.18, 14.38, 10.99], [2.98, 6.06, 10.91], [-3.3, 14.35, 10.98], [-0.58, 10.05, 10.92], [-3.38, 10.12, 10.98], [4.91, 6.9, 13.19], [2.58, 8.64, 13.22], [0.29, 10.46, 13.21], [-2.13, 12.12, 13.15], [-4.57, 13.78, 13.18], [2.18, 5.7, 13.21], [-0.1, 7.49, 13.22], [-2.38, 9.2, 13.21], [-4.81, 10.8, 13.18], [-7.26, 12.47, 13.15], [5.96, 8.39, 14.65], [3.55, 10.1, 14.66], [-1.76, 7.61, 14.71], [-4.13, 9.3, 14.65], [-3.57, 15.15, 14.66], [3.25, 7.1, 14.68], [0.92, 8.85, 14.69], [-1.44, 10.56, 14.66], [-3.85, 12.23, 14.64], [-6.27, 13.89, 14.65], [4.96, 7.0, 16.08], [2.59, 8.68, 16.1], [0.22, 10.4, 16.1], [-2.16, 12.1, 16.06], [-4.57, 13.76, 16.07], [2.28, 5.72, 16.1], [-0.09, 7.43, 16.1], [-2.46, 9.14, 16.09], [-4.85, 10.83, 16.07], [-7.26, 12.49, 16.07], [5.97, 8.41, 17.53], [3.58, 10.09, 17.54], [1.21, 11.8, 17.53], [-4.16, 9.28, 17.51], [-3.57, 15.17, 17.52], [3.28, 7.13, 17.54], [0.9, 8.83, 17.54], [-1.48, 10.54, 17.52], [-3.86, 12.24, 17.51], [-6.26, 13.9, 17.52], [4.97, 7.0, 18.98], [2.58, 8.68, 18.98], [0.2, 10.38, 18.97], [-2.16, 12.1, 18.94], [-4.55, 13.78, 18.97], [2.28, 5.72, 19.0], [-0.11, 7.41, 18.98], [-2.47, 9.14, 18.95], [-4.85, 10.84, 18.94], [-7.25, 12.5, 18.97], [-10.76, 8.02, 2.33], [-4.78, 8.02, 2.26], [-7.82, 8.03, 2.36], [-4.74, 3.88, 2.29], [1.21, 3.88, 2.36], [-1.72, 3.86, 2.4], [1.2, 1.74, 4.52], [-7.75, 5.93, 4.43], [-7.75, 10.15, 4.44], [-4.78, 5.94, 4.41], [-1.78, 1.75, 4.5], [-1.78, 5.96, 4.48], [1.19, 3.84, 6.6], [-7.75, 8.04, 6.49], [-10.73, 8.07, 6.55], [-4.77, 8.04, 6.52], [-1.79, 3.85, 6.64], [-4.76, 3.83, 6.58], [-1.81, 1.69, 8.61], [-7.72, 10.2, 8.67], [1.26, 1.75, 8.58], [-7.78, 5.9, 8.65], [-1.76, 6.0, 8.51], [-4.84, 5.92, 8.57], [-1.54, 2.83, 10.89], [-10.62, 7.88, 10.53], [1.4, 3.94, 10.79], [-7.75, 8.05, 10.76], [-4.96, 3.69, 10.82], [-4.92, 8.25, 10.52], [-7.78, 12.24, 2.33], [-1.79, 12.24, 2.26], [-4.84, 12.25, 2.36], [-1.76, 8.1, 2.29], [4.19, 8.1, 2.36], [1.26, 8.08, 2.39], [4.17, 5.96, 4.53], [-4.77, 10.15, 4.44], [-4.77, 14.37, 4.45], [-1.78, 10.16, 4.42], [1.22, 5.96, 4.48], [1.19, 10.18, 4.49], [4.18, 8.07, 6.58], [-4.77, 12.26, 6.47], [-7.74, 12.29, 6.54], [-1.79, 12.26, 6.52], [1.2, 8.07, 6.6], [-1.79, 8.04, 6.55], [1.22, 5.96, 8.72], [-4.75, 14.4, 8.65], [4.25, 5.97, 8.64], [-4.78, 10.14, 8.63], [1.18, 10.16, 8.71], [-1.86, 10.13, 8.63], [1.21, 8.07, 10.73], [-7.69, 12.33, 10.51], [4.28, 8.24, 10.75], [-4.76, 12.27, 10.73], [-1.88, 7.83, 10.78], [-1.89, 12.18, 10.5], [-2.02, 5.06, 10.84]], "top_of_the_easiest_route_A": [[-9.37, 7.98, 0.03], [-2.6, 7.62, 24.01], [-6.54, 7.94, 0.08], [-3.02, 3.96, 0.14], [2.67, 3.87, 0.05], [-0.2, 3.88, 0.05], [2.99, 4.18, 20.41], [0.58, 5.85, 20.42], [-1.83, 7.57, 20.38], [-7.12, 5.09, 20.33], [-9.5, 6.76, 20.38], [0.29, 2.91, 20.41], [-2.12, 4.57, 20.39], [-4.45, 6.33, 20.36], [-6.8, 8.03, 20.37], [-9.22, 9.69, 20.4], [2.0, 2.8, 21.87], [-0.46, 4.38, 21.86], [-2.8, 6.12, 21.86], [-5.07, 7.92, 21.83], [-7.5, 9.58, 21.88], [-0.7, 1.5, 21.91], [-3.19, 3.16, 21.86], [-5.48, 4.96, 21.84], [-7.74, 6.66, 21.81], [-10.17, 8.26, 21.85], [-6.39, 12.2, 0.03], [0.38, 11.84, 24.01], [-3.55, 12.16, 0.08], [-0.04, 8.18, 0.14], [5.66, 8.09, 0.05], [2.78, 8.1, 0.05], [5.98, 8.4, 20.41], [3.56, 10.07, 20.42], [1.15, 11.79, 20.38], [-4.14, 9.3, 20.33], [-6.51, 10.98, 20.38], [3.27, 7.13, 20.41], [0.86, 8.79, 20.39], [-1.47, 10.55, 20.36], [-3.82, 12.25, 20.37], [-6.24, 13.91, 20.4], [4.99, 7.02, 21.87], [2.52, 8.59, 21.86], [0.18, 10.34, 21.86], [-2.09, 12.14, 21.83], [-4.52, 13.8, 21.88], [2.28, 5.71, 21.91], [-0.21, 7.38, 21.86], [-2.5, 9.18, 21.84], [-4.76, 10.88, 21.81], [-7.19, 12.48, 21.85], [-7.83, 10.12, 0.5], [-4.74, 5.96, 0.29], [-7.87, 5.76, 0.23], [-1.65, 6.1, 0.28], [1.2, 1.73, 0.28], [-1.74, 1.77, 0.51], [-4.85, 14.34, 0.5], [-1.76, 10.18, 0.29], [-4.89, 9.98, 0.23], [1.33, 10.32, 0.28], [4.18, 5.95, 0.28], [1.24, 5.99, 0.51], [-9.31, 10.16, 2.38], [-6.29, 5.94, 2.28], [-6.27, 10.12, 2.33], [-3.26, 5.97, 2.31], [-0.24, 1.74, 2.39], [-0.3, 5.98, 2.38], [2.68, 3.84, 4.45], [-6.27, 8.04, 4.41], [-9.27, 8.05, 4.43], [-3.29, 8.05, 4.4], [-0.3, 3.86, 4.47], [-3.31, 3.84, 4.42], [-0.34, 1.73, 6.63], [-6.27, 10.15, 6.56], [-9.22, 10.18, 6.56], [-6.31, 5.96, 6.54], [-0.32, 5.93, 6.61], [-3.31, 5.94, 6.58], [-0.28, 3.78, 8.76], [-9.21, 8.06, 8.67], [2.73, 3.89, 8.64], [-6.34, 8.06, 8.62], [-3.37, 3.88, 8.71], [-3.29, 8.0, 8.67], [-0.19, 5.94, 11.06], [-9.07, 10.2, 11.04], [0.32, 2.35, 11.45], [-6.23, 10.2, 10.98], [-3.58, 5.86, 10.93], [-6.39, 5.85, 11.0], [2.03, 2.78, 13.3], [-0.37, 4.42, 13.24], [-2.66, 6.21, 13.21], [-5.09, 7.89, 13.15], [-7.52, 9.56, 13.19], [-0.8, 1.41, 13.31], [-3.06, 3.24, 13.21], [-5.34, 4.96, 13.22], [-7.77, 6.59, 13.19], [-10.22, 8.26, 13.18], [2.99, 4.2, 14.71], [0.58, 5.88, 14.71], [-4.72, 3.39, 14.71], [-7.09, 5.08, 14.65], [-6.53, 10.94, 14.65], [0.29, 2.9, 14.74], [-2.05, 4.62, 14.7], [-4.4, 6.34, 14.65], [-6.82, 8.01, 14.64], [-9.23, 9.68, 14.68], [2.0, 2.78, 16.13], [-0.38, 4.47, 16.12], [-2.75, 6.18, 16.1], [-5.13, 7.88, 16.06], [-7.53, 9.55, 16.08], [-0.69, 1.51, 16.13], [-3.06, 3.22, 16.11], [-5.43, 4.92, 16.09], [-7.82, 6.61, 16.07], [-10.22, 8.27, 16.08], [3.0, 4.19, 17.55], [0.6, 5.87, 17.56], [-1.77, 7.58, 17.53], [-7.13, 5.06, 17.51], [-6.54, 10.96, 17.52], [0.3, 2.91, 17.56], [-2.08, 4.61, 17.55], [-4.45, 6.33, 17.52], [-6.83, 8.02, 17.51], [-9.22, 9.68, 17.54], [2.0, 2.78, 18.99], [-0.4, 4.46, 18.99], [-2.78, 6.16, 18.97], [-5.14, 7.88, 18.94], [-7.53, 9.56, 18.97], [-0.7, 1.51, 19.01], [-3.09, 3.2, 18.98], [-5.45, 4.92, 18.95], [-7.82, 6.62, 18.94], [-10.22, 8.28, 18.97], [-6.33, 14.38, 2.38], [-3.31, 10.15, 2.27], [-3.29, 14.34, 2.33], [-0.3, 10.19, 2.27], [2.73, 5.96, 2.4], [2.68, 10.2, 2.36], [5.66, 8.05, 4.45], [-3.29, 12.26, 4.4], [-6.29, 12.26, 4.42], [-0.34, 12.3, 4.38], [2.66, 8.08, 4.45], [-0.33, 8.04, 4.43], [2.67, 5.95, 6.6], [-3.29, 14.38, 6.56], [-6.24, 14.39, 6.56], [-3.3, 10.15, 6.54], [2.46, 10.17, 6.28], [-0.33, 10.15, 6.55], [2.68, 8.08, 8.69], [-6.19, 12.27, 8.62], [5.65, 8.04, 8.62], [-3.34, 12.26, 8.62], [-0.34, 8.04, 8.74], [-0.33, 12.23, 8.67], [2.87, 10.15, 10.96], [-6.15, 14.42, 10.99], [2.93, 6.07, 10.91], [-3.29, 14.44, 10.99], [-0.58, 10.07, 10.93], [-3.39, 10.08, 10.99], [4.94, 6.91, 13.24], [2.58, 8.64, 13.2], [0.31, 10.44, 13.21], [-2.11, 12.12, 13.15], [-4.54, 13.79, 13.19], [2.21, 5.71, 13.26], [-0.1, 7.48, 13.21], [-2.36, 9.18, 13.22], [-4.79, 10.8, 13.18], [-7.24, 12.48, 13.16], [5.98, 8.38, 14.69], [3.55, 10.09, 14.72], [-1.74, 7.61, 14.71], [-4.11, 9.3, 14.65], [-3.55, 15.16, 14.65], [3.26, 7.11, 14.7], [0.93, 8.85, 14.7], [-1.42, 10.56, 14.66], [-3.83, 12.23, 14.64], [-6.25, 13.89, 14.67], [4.98, 7.0, 16.11], [2.59, 8.68, 16.11], [0.23, 10.4, 16.1], [-2.15, 12.1, 16.06], [-4.55, 13.76, 16.08], [2.29, 5.73, 16.12], [-0.08, 7.44, 16.11], [-2.45, 9.14, 16.09], [-4.84, 10.83, 16.07], [-7.24, 12.49, 16.08], [5.98, 8.4, 17.55], [3.58, 10.09, 17.56], [1.21, 11.8, 17.53], [-4.15, 9.28, 17.51], [-3.56, 15.17, 17.52], [3.29, 7.13, 17.55], [0.91, 8.83, 17.54], [-1.47, 10.55, 17.52], [-3.84, 12.24, 17.51], [-6.24, 13.9, 17.53], [4.98, 7.0, 18.98], [2.58, 8.68, 18.99], [0.21, 10.38, 18.97], [-2.16, 12.1, 18.94], [-4.54, 13.78, 18.97], [2.29, 5.73, 19.01], [-0.1, 7.41, 18.98], [-2.46, 9.14, 18.95], [-4.84, 10.83, 18.94], [-7.24, 12.5, 18.97], [-10.76, 8.02, 2.33], [-4.79, 8.02, 2.26], [-7.82, 8.03, 2.36], [-4.76, 3.88, 2.27], [1.2, 3.88, 2.35], [-1.73, 3.86, 2.38], [1.17, 1.74, 4.53], [-7.78, 5.95, 4.44], [-7.76, 10.15, 4.45], [-4.79, 5.95, 4.42], [-1.74, 1.74, 4.44], [-1.82, 5.95, 4.48], [1.18, 3.84, 6.57], [-7.78, 8.06, 6.49], [-10.72, 8.07, 6.54], [-4.78, 8.05, 6.52], [-1.82, 3.88, 6.54], [-4.85, 3.89, 6.52], [-2.32, 1.82, 8.13], [-7.72, 10.2, 8.69], [1.39, 1.76, 8.64], [-7.78, 5.91, 8.68], [-1.79, 5.91, 8.73], [-4.88, 5.94, 8.63], [-1.84, 3.98, 10.75], [-10.75, 8.18, 10.56], [1.53, 4.17, 10.72], [-7.72, 8.06, 10.76], [-4.88, 3.64, 10.78], [-4.85, 8.03, 10.51], [-7.78, 12.23, 2.33], [-1.81, 12.25, 2.25], [-4.84, 12.25, 2.35], [-1.78, 8.09, 2.28], [4.19, 8.09, 2.35], [1.25, 8.07, 2.37], [4.16, 5.96, 4.52], [-4.78, 10.15, 4.44], [-4.77, 14.37, 4.45], [-1.81, 10.16, 4.41], [1.19, 5.95, 4.5], [1.04, 10.18, 4.32], [4.14, 8.05, 6.51], [-4.78, 12.26, 6.48], [-7.73, 12.29, 6.53], [-1.81, 12.26, 6.52], [1.12, 8.01, 6.58], [-1.81, 8.04, 6.54], [1.18, 5.98, 8.71], [-4.74, 14.41, 8.69], [4.23, 5.95, 8.65], [-4.78, 10.12, 8.67], [1.09, 10.13, 8.73], [-1.87, 10.14, 8.64], [1.21, 8.1, 10.73], [-7.65, 12.33, 10.52], [4.23, 8.03, 10.82], [-4.74, 12.28, 10.74], [-1.89, 7.86, 10.79], [-1.88, 12.24, 10.52], [-0.86, 1.6, 9.78]]}, "notes_on_the_results": {"doubts": ["For the Al interstitial, in the perfect crystal: its lowest form has an atom on another element's site, and might come apart.", "For the Al interstitial, in the perfect crystal: its route in any direction passes a form with an atom on another element's site, and such routes weren't sought systematically."]}, "run_times": ["search for forms and paths on the learned potential PET-MAD (285 atoms): 19,036 s on 16 vCPUs (AMD EPYC).", "r²SCAN relaxations of forms, paths and saddles in the DFT code, 14 runs (285 atoms): 684 to 9,765 s each on 16 vCPUs (AMD EPYC, Intel Xeon).", "search for forms and paths on the learned potential PET-MAD, 10 runs (129 to 285 atoms): 2 to 4,533 s each on 8 vCPUs (AMD EPYC, Intel Xeon).", "r²SCAN single point, with a search for lower electronic states, in the DFT code, 18 runs (129 to 433 atoms): 35 to 218 s each on one H100.", "PBEsol stresses of the perfect crystal, for its lattice, in the DFT code (2 atoms): 5 s on 16 vCPUs (AMD EPYC).", "PBEsol single point, with a search for lower electronic states, in the DFT code, 2 runs (285 atoms): 46 to 51 s each on one H100.", "RPBE stresses of the perfect crystal, for its lattice, in the DFT code (2 atoms): 5 s on 16 vCPUs (AMD EPYC).", "RPBE single point, with a search for lower electronic states, in the DFT code, 3 runs (284 to 285 atoms): 49 to 51 s each on one H100.", "PBEsol single point, with a search for lower electronic states, in the DFT code, 4 runs (128 to 284 atoms): 22 to 133 s each on one H200.", "r²SCAN relaxations of forms, paths and saddles in the DFT code, 7 runs (129 atoms): 83 to 1,309 s each on 8 vCPUs (AMD EPYC, Intel Xeon).", "r²SCAN single point, with a search for lower electronic states, in the DFT code, 4 runs (128 to 129 atoms): 28 to 50 s each on one H200.", "RPBE single point, with a search for lower electronic states, in the DFT code, 3 runs (128 to 129 atoms): 21 to 27 s each on one H200.", "r²SCAN single point, with a search for lower electronic states, in the DFT code (128 atoms): 307 s on 16 vCPUs (AMD EPYC).", "r²SCAN relaxation (129 atoms): 191 s on 8 vCPUs (Intel Xeon).", "r²SCAN relaxation (433 atoms): 22 s on one H100."]}